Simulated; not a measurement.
{"series": "The ideal strength of B2 crystals in tension along [1 1 1]", "what_changes": "the crystal", "about": "These values are gathered from the members' own records, and the series may have further members that aren't given here. A pair of members is compared in the methods that have both. The methods disagree on it if two put it in opposite orders, each by more than any stated margin, and it's otherwise too close to tell if one is within that margin. Signs are counted likewise. A percentage is null where the mean size is within the margin. Agreement between methods doesn't show that they're right.", "quantities": [{"quantity": "the peak stress, in GPa", "methods_and_checks": ["The ideal strength is the first peak of the true stress against the engineering strain, along a path that keeps the cell's periodicity and the symmetry that the load leaves. It is an upper bound for a crystal with no defects, and real ones usually fail far below it. Each functional followed its own path in VASP 6.6.1 (a patched build). On the cases calculated so far, the main method missed its check against published measurements, most of them taken from abstracts or at second hand: the limit in tension should be at least the strength of the best whiskers, nanowires and sheets, and was 2.4 times that at the median of 31 axes. But it was over 10% below in 5, mostly fcc metals along [1 1 0], whose measurements are themselves doubtful. Over all, the order was right in 84% of the pairs whose measurements differ by over 30%."], "members": [{"member": "B2 FeAl", "note": "In r²SCAN the path becomes unstable at about 16.7% strain and 30.1 GPa, which is 95% of its highest stress, by a soft phonon at q = (0, 0.5, 0.5). Beyond that the crystal would leave this path. It may fail there, or turn into a less symmetric form that carries more, which wasn't followed. r²SCAN gives the unstrained FeAl moments of up to 0.84 μB, which lower it by 41 meV an atom. It isn't a ferromagnet, so that was taken as the functional's error, and its own atoms were given no moments. At the highest stress, r²SCAN has a state with moments of up to 2.2 μB that is 217.3 meV an atom lower. On the same structure its stress is about 19.5 GPa, against 31.6 without spin.", "r2SCAN": 31.6, "PBEsol": 30.0, "RPBE": 26.1}, {"member": "B2 CoAl", "note": "At the highest stress, r²SCAN has a state with moments of up to 0.75 μB that is 18.8 meV an atom lower. On the same structure its stress is about 30.4 GPa, against 33.5 without spin. That order isn't included.", "r2SCAN": 33.5, "PBEsol": 29.7, "RPBE": 25.9}, {"member": "B2 CoFe", "note": "In PBEsol the path becomes unstable at about 19.4% strain and 29.6 GPa, which is 96% of its highest stress, by a soft phonon at q = (0, 0.5, 0.5). Beyond that the crystal would leave this path. It may fail there, or turn into a less symmetric form that carries more, which wasn't followed.", "PBEsol": 30.7, "r2SCAN": 31.7, "RPBE": 25.4}, {"member": "B2 NiAl", "note": "In r²SCAN the path becomes unstable at about 12.7% strain and 22.9 GPa, which is 88% of its highest stress, by a soft phonon at q = (0.25, 0.25, -0.25). Beyond that the crystal would leave this path. It may fail there, or turn into a less symmetric form that carries more, which wasn't followed.", "r2SCAN": 25.9, "PBEsol": 23.4, "RPBE": 20.1}, {"member": "B2 CuBe", "note": "In r²SCAN the path becomes unstable at about 11.2% strain and 22.5 GPa, which is 79% of its highest stress, by a soft phonon at q = (0, 0.5, 0.5). Beyond that the crystal would leave this path. It may fail there, or turn into a less symmetric form that carries more, which wasn't followed.", "r2SCAN": 28.3, "PBEsol": 27.4, "RPBE": 23.3}, {"member": "B2 CuZn", "note": "In r²SCAN the path becomes unstable at about 3.5% strain and 7.02 GPa, which is 43% of its highest stress, by a long elastic wave that runs along about (0.5, 0.9, 0) in x, y and z and moves the atoms along (-0.5, 0.3, -0.8). Beyond that the crystal would leave this path. It may fail there, or turn into a less symmetric form that carries more, which wasn't followed.", "r2SCAN": 16.4, "PBEsol": 16.0, "RPBE": 12.1}, {"member": "B2 CuPd", "note": "In r²SCAN the path becomes unstable at about 7.8% strain and 12.4 GPa, which is 74% of its highest stress, by a soft phonon at q = (0, 0.5, 0.5). Beyond that the crystal would leave this path. It may fail there, or turn into a less symmetric form that carries more, which wasn't followed.", "r2SCAN": 16.8, "PBEsol": 18.7, "RPBE": 14.4}, {"member": "B2 RuAl", "note": "In r²SCAN the path becomes unstable at about 14.0% strain and 23.8 GPa, which is 97% of its highest stress, by a soft phonon at q = (0, 0.5, 0.5). Beyond that the crystal would leave this path. It may fail there, or turn into a less symmetric form that carries more, which wasn't followed. At the highest stress, r²SCAN has a state with moments of up to 0.26 μB that is 2.2 meV an atom lower. On the same structure its stress is about 24.6 GPa, against 24.7 without spin.", "r2SCAN": 24.7, "PBEsol": 24.3, "RPBE": 21.0}, {"member": "B2 RuSi", "note": "In r²SCAN the path becomes unstable at about 7.7% strain and 14.1 GPa, which is 66% of its highest stress, by a soft phonon at Γ. Beyond that the crystal would leave this path. It may fail there, or turn into a less symmetric form that carries more, which wasn't followed.", "r2SCAN": 21.4, "PBEsol": 22.0, "RPBE": 18.5}, {"member": "B2 RuGa", "note": "In r²SCAN the path becomes unstable at about 5.5% strain and 11.7 GPa, which is 84% of its highest stress, by a soft phonon at q = (0.5, 0.5, 0.5). Beyond that the crystal would leave this path. It may fail there, or turn into a less symmetric form that carries more, which wasn't followed. In RPBE the structure changes abruptly, or the stress dips, just past 8.8% strain and 10.7 GPa, so its highest stress may be another form's. The functionals peak at very different strains, so they may not fail in the same way. At the highest stress, r²SCAN has a state with moments of up to 0.29 μB that is 2.0 meV an atom lower. On the same structure its stress is about 13.6 GPa, against 14.0 without spin.", "r2SCAN": 14.0, "PBEsol": 16.0}, {"member": "B2 RhAl", "note": "In r²SCAN the path becomes unstable at about 16.7% strain and 22.5 GPa, which is 97% of its highest stress, by a soft phonon at q = (0, 0.5, 0.5). Beyond that the crystal would leave this path. It may fail there, or turn into a less symmetric form that carries more, which wasn't followed.", "r2SCAN": 23.3, "PBEsol": 22.4, "RPBE": 18.8}]}, {"quantity": "the strain at the peak, in per cent", "methods_and_checks": ["The ideal strength is the first peak of the true stress against the engineering strain, along a path that keeps the cell's periodicity and the symmetry that the load leaves. It is an upper bound for a crystal with no defects, and real ones usually fail far below it. Each functional followed its own path in VASP 6.6.1 (a patched build). On the cases calculated so far, the main method missed its check against published measurements, most of them taken from abstracts or at second hand: the limit in tension should be at least the strength of the best whiskers, nanowires and sheets, and was 2.4 times that at the median of 31 axes. But it was over 10% below in 5, mostly fcc metals along [1 1 0], whose measurements are themselves doubtful. Over all, the order was right in 84% of the pairs whose measurements differ by over 30%."], "members": [{"member": "B2 FeAl", "note": "In r²SCAN the path becomes unstable at about 16.7% strain and 30.1 GPa, which is 95% of its highest stress, by a soft phonon at q = (0, 0.5, 0.5). Beyond that the crystal would leave this path. It may fail there, or turn into a less symmetric form that carries more, which wasn't followed. r²SCAN gives the unstrained FeAl moments of up to 0.84 μB, which lower it by 41 meV an atom. It isn't a ferromagnet, so that was taken as the functional's error, and its own atoms were given no moments. At the highest stress, r²SCAN has a state with moments of up to 2.2 μB that is 217.3 meV an atom lower. On the same structure its stress is about 19.5 GPa, against 31.6 without spin.", "r2SCAN": 25.0, "PBEsol": 25.0, "RPBE": 25.0}, {"member": "B2 CoAl", "note": "At the highest stress, r²SCAN has a state with moments of up to 0.75 μB that is 18.8 meV an atom lower. On the same structure its stress is about 30.4 GPa, against 33.5 without spin. That order isn't included.", "r2SCAN": 25.0, "PBEsol": 25.0, "RPBE": 25.0}, {"member": "B2 CoFe", "note": "In PBEsol the path becomes unstable at about 19.4% strain and 29.6 GPa, which is 96% of its highest stress, by a soft phonon at q = (0, 0.5, 0.5). Beyond that the crystal would leave this path. It may fail there, or turn into a less symmetric form that carries more, which wasn't followed.", "PBEsol": 27.5, "r2SCAN": 27.5, "RPBE": 27.5}, {"member": "B2 NiAl", "note": "In r²SCAN the path becomes unstable at about 12.7% strain and 22.9 GPa, which is 88% of its highest stress, by a soft phonon at q = (0.25, 0.25, -0.25). Beyond that the crystal would leave this path. It may fail there, or turn into a less symmetric form that carries more, which wasn't followed.", "r2SCAN": 25.0, "PBEsol": 25.0, "RPBE": 25.0}, {"member": "B2 CuBe", "note": "In r²SCAN the path becomes unstable at about 11.2% strain and 22.5 GPa, which is 79% of its highest stress, by a soft phonon at q = (0, 0.5, 0.5). Beyond that the crystal would leave this path. It may fail there, or turn into a less symmetric form that carries more, which wasn't followed.", "r2SCAN": 25.0, "PBEsol": 25.0, "RPBE": 25.0}, {"member": "B2 CuZn", "note": "In r²SCAN the path becomes unstable at about 3.5% strain and 7.02 GPa, which is 43% of its highest stress, by a long elastic wave that runs along about (0.5, 0.9, 0) in x, y and z and moves the atoms along (-0.5, 0.3, -0.8). Beyond that the crystal would leave this path. It may fail there, or turn into a less symmetric form that carries more, which wasn't followed.", "r2SCAN": 17.5, "PBEsol": 17.5, "RPBE": 17.5}, {"member": "B2 CuPd", "note": "In r²SCAN the path becomes unstable at about 7.8% strain and 12.4 GPa, which is 74% of its highest stress, by a soft phonon at q = (0, 0.5, 0.5). Beyond that the crystal would leave this path. It may fail there, or turn into a less symmetric form that carries more, which wasn't followed.", "r2SCAN": 20.0, "PBEsol": 20.0, "RPBE": 20.0}, {"member": "B2 RuAl", "note": "In r²SCAN the path becomes unstable at about 14.0% strain and 23.8 GPa, which is 97% of its highest stress, by a soft phonon at q = (0, 0.5, 0.5). Beyond that the crystal would leave this path. It may fail there, or turn into a less symmetric form that carries more, which wasn't followed. At the highest stress, r²SCAN has a state with moments of up to 0.26 μB that is 2.2 meV an atom lower. On the same structure its stress is about 24.6 GPa, against 24.7 without spin.", "r2SCAN": 17.5, "PBEsol": 17.5, "RPBE": 17.5}, {"member": "B2 RuSi", "note": "In r²SCAN the path becomes unstable at about 7.7% strain and 14.1 GPa, which is 66% of its highest stress, by a soft phonon at Γ. Beyond that the crystal would leave this path. It may fail there, or turn into a less symmetric form that carries more, which wasn't followed.", "r2SCAN": 22.5, "PBEsol": 27.5, "RPBE": 27.5}, {"member": "B2 RuGa", "note": "In r²SCAN the path becomes unstable at about 5.5% strain and 11.7 GPa, which is 84% of its highest stress, by a soft phonon at q = (0.5, 0.5, 0.5). Beyond that the crystal would leave this path. It may fail there, or turn into a less symmetric form that carries more, which wasn't followed. In RPBE the structure changes abruptly, or the stress dips, just past 8.8% strain and 10.7 GPa, so its highest stress may be another form's. The functionals peak at very different strains, so they may not fail in the same way. At the highest stress, r²SCAN has a state with moments of up to 0.29 μB that is 2.0 meV an atom lower. On the same structure its stress is about 13.6 GPa, against 14.0 without spin.", "r2SCAN": 8.7, "PBEsol": 37.5}, {"member": "B2 RhAl", "note": "In r²SCAN the path becomes unstable at about 16.7% strain and 22.5 GPa, which is 97% of its highest stress, by a soft phonon at q = (0, 0.5, 0.5). Beyond that the crystal would leave this path. It may fail there, or turn into a less symmetric form that carries more, which wasn't followed.", "r2SCAN": 22.5, "PBEsol": 25.0, "RPBE": 25.0}]}]}